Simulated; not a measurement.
{"formula": "GeP2", "space_group": "Pbam", "property": "orbital make-up of the electronic states", "method": {"name": "r²SCAN+rVV10, with Löwdin's projections of the states", "program": "our DFT code", "known_error": "In our tests on 61 crystals, our DFT code and VASP agreed within 0.05 eV on a centre and 1 point on a share nine times in ten, but another choice of orbitals often changes a share by 10 to 60% of itself, and typically moves a centre by 0.1 eV, or by 0.3 for an early metal's d and 0.7 for a metal's p."}, "notes": ["Our DFT code projects the states on free atoms' orbitals, made orthogonal by Löwdin's method, and our own script averages over energy, so counts and shares are approximate.", "A shell's centre is the mean energy of the middle 80% of its filled states, over all its element's atoms, and its marks are the means around their 10% and 90% points. Its count includes its share of the bonds, so a formally empty shell has one too.", "Energies are from the valence-band top, and states are counted down to −17 eV. A shell may have gaps between its marks, so its centre is a mean and needn't be a level. Weight in a distant band can pull a mark far out, and the centre too.", "The shares of the highest filled and the lowest empty state are means over any states that are degenerate with them. Those within 0.3 eV can differ, since a flatter band nearby can outweigh that state.", "The rest of the states lies in shells that aren't named, such as most elements' outer s, or in no orbital, as between the atoms.", "The remaining notes are on the crystal's structure and ground state.", "The gap in r²SCAN+rVV10 is typically 20 to 30% too narrow, by our tests."], "caution": "The crystal's structure or ground state is in some doubt; see the notes after the results.", "structure": {"cell": {"a": 10.056, "b": 14.477, "c": 3.504}, "sites": [["Ge", "4g", 0.0849, 0.1429, 0], ["Ge", "4h", 0.1978, 0.7686, 0.5], ["P", "4g", 0.1561, 0.2957, 0], ["P", "4g", 0.2242, 0.5486, 0], ["P", "4h", 0.0542, 0.8959, 0.5], ["P", "4h", 0.1123, 0.6121, 0.5]], "relaxed_in": "r²SCAN+rVV10", "starting_structure": "a guess, made by putting other elements into another crystal's structure, and relaxing or resizing it with learned potentials"}, "values": {"filled_shells": {"Ge 4s": {"electrons_per_atom": 1.3, "centre_eV": -9.46, "lower_mark_eV": -13.5, "upper_mark_eV": -4.5}, "Ge 4p": {"electrons_per_atom": 2.5, "centre_eV": null, "lower_mark_eV": null, "upper_mark_eV": -1.4}, "P 3p": {"electrons_per_atom": 3.4, "centre_eV": -3.41, "lower_mark_eV": -8.5, "upper_mark_eV": -1.0}}, "shares_within_0.3_eV_of_the_valence_band_top_percent": {"P 3p": 76, "Ge 4p": 12, "Ge 4s": 1, "the rest": 11}, "shares_within_0.3_eV_of_the_conduction_band_bottom_percent": {"P 3p": 51, "Ge 4p": 10, "Ge 4s": 5, "the rest": 34}, "shares_of_the_highest_filled_state_percent": {"P 3p": 76, "Ge 4p": 11, "the rest": 12}, "shares_of_the_lowest_empty_state_percent": {"P 3p": 47, "Ge 4p": 11, "Ge 4s": 4, "the rest": 39}}, "ground_state": {"method": "r²SCAN+rVV10", "program": "our DFT code", "energy_above_hull_meV_per_atom": 3, "magnetic_order": "none"}, "notes_on_the_results": {"notes": ["Part of Ge 4p lies far down, among the s bands, which pull its lower mark down to −11.8 eV, and can pull its centre too, which comes out at −5.03 eV, so neither is given as a value.", "The remaining notes are on the crystal's structure and ground state.", "Learned potentials relaxed some other structures of this formula and put them higher, and DFT didn't calculate them, so one may still be lower."]}, "run_times": {"this_property": ["Our DFT code, r²SCAN+rVV10 single point with density of states (24 atoms, 63 k-points, 384-point k-mesh for the density of states): 62 s on 16 vCPUs (AMD EPYC)."]}}